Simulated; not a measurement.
{"series": "Adsorption of B2H6 on the hydroxylated (100) faces of Si and Ge", "what_changes": "the share of Ge", "about": "These values are gathered from the members' own records, and the series may have further members that aren't given here. A pair of members is compared in the methods that have both. The methods disagree on it if two put it in opposite orders, each by more than any stated margin, and it's otherwise too close to tell if one is within that margin. Signs are counted likewise. A percentage is null where the mean size is within the margin. Agreement between methods doesn't show that they're right.", "quantities": [{"quantity": "adsorption energy, in eV", "methods_and_checks": ["Plane-wave PAW DFT, with one adsorbate in a periodic slab's cell. A learned potential proposed the poses, r²SCAN+rVV10 relaxed the best, and the other functionals took its lowest structure, which they relaxed again on metals and left as it was elsewhere, so another form may be lower in them. Each value is for the lowest structure found in which the adsorbate stays whole, counted from the clean slab and the free adsorbate, and is negative for binding. A member that reacted in every start, or in effect in its lowest structure, is missing. Reactions weren't searched for and no barrier was calculated, so a member with no remark on a lower product may be only metastable too. Members can also differ in their cell, as each one's coverage shows, and unlike surfaces in their slab's thickness and in how fully they're ended."], "members": [{"member": "Si(100)-(2×1), with one OH and one H on each dimer, and every OH on the same side of the row", "note": "0.8 per nm²; no bond to the surface; counted from a metastable form of the clean slab; its class is unchecked against measurements", "r²SCAN+rVV10": -0.25, "rev-vdW-DF2": -0.26, "RPBE-D3": -0.23, "HSE06-D3": -0.29, "ωB97M-V": -0.28}, {"member": "Si₀.₅Ge₀.₅(100), with OH on each dimer's Si and H on its Ge, on alternate sides of the row", "note": "0.8 per nm²; no bond to the surface; its class is unchecked against measurements", "r²SCAN+rVV10": -0.29, "rev-vdW-DF2": -0.27, "RPBE-D3": -0.26, "HSE06-D3": -0.32, "ωB97M-V": -0.32}, {"member": "Ge(100)-(2×1), with one OH and one H on each dimer, and every OH on the same side of the row", "note": "0.8 per nm²; no bond to the surface; its class is unchecked against measurements", "r²SCAN+rVV10": -0.31, "rev-vdW-DF2": -0.31, "RPBE-D3": -0.29, "HSE06-D3": -0.34, "ωB97M-V": -0.33}], "agreement": {"margin": 0.05, "all methods": {"on_each_member's_sign": {"agree": 3, "disagree": 0}, "on_each_pair's_order": {"agree": 0, "disagree": 0, "too_close_to_tell": 3}}, "rev-vdW-DF2 against r²SCAN+rVV10": {"on_each_member's_sign": {"agree": 3, "disagree": 0}, "on_each_pair's_order": {"agree": 0, "disagree": 0, "too_close_to_tell": 3}, "mean_difference": 0.00333, "mean_absolute_difference_as_percent_of_the_mean_size": 3.5, "mean_absolute_difference_in_changes_between_members_as_percent_of_their_mean_size": null}, "RPBE-D3 against r²SCAN+rVV10": {"on_each_member's_sign": {"agree": 3, "disagree": 0}, "on_each_pair's_order": {"agree": 1, "disagree": 0, "too_close_to_tell": 2}, "mean_difference": 0.0233, "mean_absolute_difference_as_percent_of_the_mean_size": 8.2, "mean_absolute_difference_in_changes_between_members_as_percent_of_their_mean_size": null}, "HSE06-D3 against r²SCAN+rVV10": {"on_each_member's_sign": {"agree": 3, "disagree": 0}, "on_each_pair's_order": {"agree": 0, "disagree": 0, "too_close_to_tell": 3}, "mean_difference": -0.0333, "mean_absolute_difference_as_percent_of_the_mean_size": 11.8, "mean_absolute_difference_in_changes_between_members_as_percent_of_their_mean_size": null}, "ωB97M-V against r²SCAN+rVV10": {"on_each_member's_sign": {"agree": 3, "disagree": 0}, "on_each_pair's_order": {"agree": 0, "disagree": 0, "too_close_to_tell": 3}, "mean_difference": -0.0267, "mean_absolute_difference_as_percent_of_the_mean_size": 9.4, "mean_absolute_difference_in_changes_between_members_as_percent_of_their_mean_size": null}}}]}